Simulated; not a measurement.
{"material": "P4₂/mnm MgF₂(100) on P-43m Cu₃NbS₄(110)", "family": "junctions of semiconductors and insulators", "design": {"substrate": "Cu3NbS4", "film": "MgF2", "fit": 1}, "method": "One abrupt interface between two stoichiometric slabs in vacuum, at 0 K, with the film strained to the substrate. Indices are on the axes of each space group's standard setting. Each crystal was relaxed beforehand in r²SCAN+rVV10 in VASP. The learned potential PET-MAD ranked its faces and endings, and with D3 chose the arrangement, and but for magnetic metals and some other magnets set the film's thinning and inner displacements and each slab's far face, which DFT holds as they are. r²SCAN+rVV10 in our DFT code (PAW, 480 eV, dipole correction) relaxed up to 6 Å on each side of the interface, and the same atoms of each slab alone, for up to three pairs of endings. The values are those of the pair with the highest work of separation less the cost of its two cuts, which is the potential's less what the bare slabs gain in DFT. That pair's bare substrate is then looked up in a table, made once beforehand, of the slabs that this library's calculations relaxed for the same cut of that face. The lowest in the same cell and on the same k-mesh is taken, unless one on another mesh, or in a smaller cell that tiles this one, is clearly lower. Any with more paired anions is passed over. The table's slab is run as it stands, in this cell and on this k-mesh, and here it's 0.22 J/m² lower than the search's own. So the work of separation, the substrate's bare levels and the dipole are that slab's. The bare film is the search's own, and may not be its lowest. The film is then joined to that slab again, as it is wherever under 0.5 J/m² of work is left. On that build the new cell ends 0.06 J/m² above the first, so the first is reported, with none of its values from that build. The field that carries the joined cell's band edges to the interface is still fitted with the search's own slab. Band edges are those of the unstrained bulk crystals in HSE06, plus any spin–orbit shift, lined up by the atoms' potentials in each slab's middle, and followed to the interface along any field there. The spin–orbit shifts of Cu₃NbS₄ are from r²SCAN in VASP.", "check_against_measurements": {"summary": "The valence offsets were compared with published measurements on 103 pairs, whatever face was measured, and the conduction offsets on 40, many of them derived from measured gaps. They were 0.91 and 0.93 eV off (root mean square). Half of the valence offsets were within 0.38 eV, but 19 missed by over 1 eV, and the worst by 3.9 eV. Sorted afterwards, those with a face that is said to be made neutral by a partly filled plane, or with a warning of a field, did no better than predicting no change, and those with a gap of over 6 eV were about 1.2 eV off. The work and the dipole are unchecked. About a fifth of the library was added after this comparison: most of its magnets, ordered alloys and semimetals, every crystal of over 24 atoms, and those with Pr, Nd or a noble gas.", "properties": {"valence offset": {"bar": "missed, with a mean error in a change of 0.92 eV, against a bar of 0.35 and 1.76 for predicting no change", "least_change_taken_as_resolved": "0.95 eV"}, "conduction offset": {"bar": "missed, with a mean error in a change of 0.70 eV, against a bar of 0.35 and 1.42 for predicting no change", "least_change_taken_as_resolved": "0.95 eV"}}}, "warnings": ["Nothing tests how far the two crystals would react in time, or whether this interface could be grown. Other faces, endings or oxygen contents can give very different values."], "caution": "Some of these results are doubtful; see the notes after them.", "substrate": {"formula": "Cu3NbS4", "space_group": "P-43m", "lattice_lengths_A": [5.448, 5.448, 5.448], "face": "(110)", "cells_in_the_ending": 1, "outer_planes_before_relaxing": "CuS, CuNbS₂ at 1.9 Å (the cut goes through a plane of Cu₂S₂, and leaves it partly filled, with CuS)", "on_the_relaxed_bare_face": "each element's outermost atom lies at a depth of 0.0 Å for S, 1.7 Å for Nb and 1.9 Å for Cu", "hse06_gap_eV": 2.58, "r2scan_rvv10_gap_without_spin_orbit_coupling_eV": 1.81, "spin_orbit_coupling_included": true, "bare_ionisation_energy_eV": 7.5, "bare_electron_affinity_eV": 4.92}, "film": {"formula": "MgF2", "space_group": "P4_2/mnm", "lattice_lengths_A": [4.586, 4.586, 3.027], "face": "(100)", "cells_in_the_ending": 1, "outer_planes_before_relaxing": "F, Mg at 0.9 Å, F at 1.8 Å, F at 2.3 Å", "on_the_relaxed_bare_face": "each element's outermost atom lies at a depth of 0.0 Å for F and 0.9 Å for Mg", "note": "The lattice lengths are the unstrained crystal's, and the bare levels the strained film's.", "hse06_gap_eV": 9.63, "r2scan_rvv10_gap_without_spin_orbit_coupling_eV": 8.14, "spin_orbit_coupling_included": false, "bare_ionisation_energy_eV": 11.28, "bare_electron_affinity_eV": 1.65}, "fit": "3 cells of MgF₂(100) on 1 of Cu₃NbS₄(110), with [01-1] along [001], in 42.0 Å² and 112 atoms; the film is strained by +3.9% and −3.0% in the plane and +0.3% along its normal", "values": {"valence_offset_eV": -5.38, "conduction_offset_eV": 1.67, "work_of_separation_J_per_m2": 0.34, "shortest_distance_across_A": 1.99, "interface_dipole_eV": -1.59, "alignment": "straddling (type I), with the lower conduction edge in Cu₃NbS₄ and the higher valence edge in Cu₃NbS₄"}, "standard_errors": {}, "definitions": {"valence_offset_eV": "The film's valence edge less the substrate's.", "conduction_offset_eV": "The film's conduction edge less the substrate's.", "work_of_separation_J_per_m2": "The energy to part the interface into two relaxed slabs, with the film still strained.", "shortest_distance_across_A": "The shortest distance between an atom of the substrate and one of the film.", "interface_dipole_eV": "How far joining raises the film's levels against the substrate's, from where a common vacuum level puts them."}, "search": ["the learned potential PET-MAD, with D3's dispersion, relaxed 32 placings, and has a work of separation of 0.60 J/m² for this one, against its own bare slabs", "Cu₃NbS₄ ends, before relaxing and in one cell of its face, in CuS, CuNbS₂ at 1.9 Å (the cut goes through a plane of Cu₂S₂, and leaves it partly filled, with CuS)", "MgF₂ ends, before relaxing and in one cell of its face, in F, Mg at 0.9 Å, F at 1.8 Å, F at 2.3 Å"], "other_endings": [], "bonding": "shortest distance across 1.99 Å (F–Cu, the film's atom first); contacts within 1.17 times their covalent radii and 0.7 Å of both atoms' shortest: F–Cu 2.4 per nm² at 1.99 Å, Mg–S 2.4 per nm² at 2.58 Å", "structure": {"cell_A": [[5.448, 0.0, 0.0], [0.0, 7.704, 0.0], [0.0, 0.0, 51.84]], "symbols": "Cu S Cu Nb S S S Cu Cu S Cu Nb S S S Cu Cu S Cu Nb S S S Cu Cu S Cu Nb S S S Cu Cu S Cu Nb S S S Cu F Mg F F Mg F F Mg F F Mg F F Mg F F Mg F F Mg F F Mg F F Mg F F Mg F F Mg F F Mg F F Mg F F Mg F F Mg F F Mg F F Mg F F Mg F F Mg F F Mg F F Mg F F Mg F F Mg F F Mg F", "substrate_atoms": 40, "positions_from_the_learned_potential_A": [[2.97, 5.98, 7.02], [4.18, 4.19, 6.58], [0.01, 3.94, 8.5], [2.74, 3.85, 8.4], [1.4, 5.81, 8.58], [1.36, 2.04, 8.47], [4.03, 3.81, 10.32], [2.67, 1.93, 10.37], [2.77, 5.74, 10.43], [4.06, 0.0, 10.44], [0.0, 0.0, 12.32], [2.72, 0.0, 12.32], [1.39, 1.89, 12.32], [1.39, 5.82, 12.32], [4.06, 0.0, 14.21], [2.72, 5.78, 14.25], [2.72, 1.93, 14.25], [4.06, 3.85, 14.29], [0.0, 3.85, 16.17], [2.72, 3.85, 16.17], [1.39, 5.74, 16.17], [1.39, 1.96, 16.17], [4.06, 3.85, 18.06], [2.72, 1.93, 18.1], [2.72, 5.78, 18.1], [4.06, 0.0, 18.14], [0.0, 0.0, 20.03], [2.72, 0.0, 20.03], [1.39, 1.89, 20.03], [1.39, 5.82, 20.03], [4.05, 7.7, 21.91], [2.77, 5.73, 21.91], [2.67, 1.92, 21.98], [4.04, 3.81, 22.01], [0.04, 3.91, 23.81], [2.75, 3.85, 23.92], [1.41, 5.78, 23.78], [1.39, 2.02, 23.9], [4.2, 4.21, 25.7], [2.84, 5.96, 25.46], [0.31, 7.03, 45.26], [4.35, 6.1, 44.32], [4.39, 0.29, 43.49], [5.34, 5.4, 42.82], [1.57, 6.14, 41.97], [3.22, 6.9, 41.1], [0.49, 6.9, 40.53], [4.29, 6.14, 39.65], [4.47, 0.24, 38.77], [5.38, 5.37, 38.24], [1.57, 6.14, 37.35], [3.2, 6.91, 36.47], [0.48, 6.91, 35.94], [4.29, 6.14, 35.05], [4.47, 0.24, 34.17], [5.38, 5.37, 33.64], [1.57, 6.14, 32.76], [3.22, 6.9, 31.89], [0.52, 6.9, 31.28], [4.31, 6.12, 30.47], [4.43, 0.22, 29.59], [5.27, 5.44, 28.9], [1.54, 6.13, 28.22], [2.86, 7.15, 27.03], [3.94, 4.46, 45.26], [2.53, 3.53, 44.32], [2.57, 5.43, 43.49], [3.53, 2.83, 42.82], [5.2, 3.57, 41.97], [1.4, 4.33, 41.1], [4.12, 4.33, 40.53], [2.48, 3.57, 39.65], [2.66, 5.37, 38.77], [3.57, 2.8, 38.24], [5.2, 3.57, 37.35], [1.39, 4.34, 36.47], [4.11, 4.34, 35.94], [2.48, 3.57, 35.05], [2.66, 5.37, 34.17], [3.57, 2.8, 33.64], [5.2, 3.57, 32.76], [1.39, 4.34, 31.86], [4.13, 4.31, 31.29], [2.48, 3.57, 30.42], [2.63, 5.42, 29.6], [3.48, 2.86, 28.88], [5.28, 3.5, 27.96], [1.38, 4.5, 27.23], [2.12, 1.89, 45.26], [0.71, 0.96, 44.32], [0.75, 2.86, 43.49], [1.71, 0.26, 42.82], [3.38, 1.0, 41.97], [5.04, 1.76, 41.1], [2.31, 1.76, 40.53], [0.66, 1.0, 39.65], [0.84, 2.8, 38.77], [1.75, 0.24, 38.24], [3.38, 1.0, 37.35], [5.02, 1.77, 36.47], [2.29, 1.77, 35.94], [0.66, 1.0, 35.05], [0.84, 2.8, 34.17], [1.75, 0.24, 33.64], [3.38, 1.0, 32.76], [5.03, 1.77, 31.87], [2.32, 1.77, 31.28], [0.65, 1.03, 30.44], [0.8, 2.84, 29.55], [1.71, 0.29, 28.97], [3.44, 1.01, 28.15], [5.01, 1.66, 27.29]], "relaxed_positions_A": [[2.97, 5.98, 7.02], [4.18, 4.19, 6.58], [0.01, 3.94, 8.5], [2.74, 3.85, 8.4], [1.4, 5.81, 8.58], [1.36, 2.04, 8.47], [4.03, 3.81, 10.32], [2.67, 1.93, 10.37], [2.77, 5.74, 10.43], [4.06, 0.0, 10.44], [0.0, 0.0, 12.32], [2.72, 0.0, 12.32], [1.39, 1.89, 12.32], [1.39, 5.82, 12.32], [4.06, 0.0, 14.21], [2.72, 5.78, 14.25], [2.72, 1.93, 14.25], [4.06, 3.85, 14.29], [0.0, 3.85, 16.17], [2.72, 3.85, 16.17], [1.39, 5.74, 16.17], [1.39, 1.96, 16.17], [4.06, 3.85, 18.06], [2.72, 1.93, 18.1], [2.72, 5.78, 18.1], [4.06, 0.0, 18.14], [0.0, 0.0, 20.03], [2.72, 0.0, 20.03], [1.39, 1.89, 20.03], [1.39, 5.82, 20.03], [4.06, 7.7, 21.91], [2.78, 5.73, 21.91], [2.68, 1.92, 21.98], [4.06, 3.81, 21.99], [0.05, 3.91, 23.79], [2.77, 3.85, 23.92], [1.44, 5.79, 23.78], [1.39, 2.02, 23.9], [4.21, 4.21, 25.71], [2.87, 5.96, 25.45], [0.29, 7.04, 45.25], [4.32, 6.11, 44.32], [4.36, 0.3, 43.48], [5.32, 5.41, 42.82], [1.55, 6.15, 41.96], [3.2, 6.91, 41.1], [0.47, 6.91, 40.52], [4.27, 6.15, 39.65], [4.45, 0.25, 38.77], [5.36, 5.38, 38.23], [1.55, 6.15, 37.35], [3.18, 6.92, 36.47], [0.46, 6.92, 35.93], [4.27, 6.15, 35.05], [4.45, 0.25, 34.17], [5.36, 5.38, 33.63], [1.55, 6.15, 32.75], [3.21, 6.9, 31.9], [0.49, 6.91, 31.29], [4.28, 6.13, 30.46], [4.4, 0.24, 29.6], [5.24, 5.45, 28.9], [1.52, 6.14, 28.21], [2.86, 7.12, 27.06], [3.92, 4.47, 45.25], [2.51, 3.54, 44.32], [2.55, 5.44, 43.48], [3.5, 2.84, 42.82], [5.18, 3.58, 41.96], [1.38, 4.34, 41.1], [4.1, 4.34, 40.52], [2.46, 3.58, 39.65], [2.64, 5.38, 38.77], [3.55, 2.81, 38.23], [5.18, 3.58, 37.35], [1.37, 4.35, 36.47], [4.09, 4.35, 35.93], [2.46, 3.58, 35.05], [2.64, 5.38, 34.17], [3.55, 2.81, 33.63], [5.18, 3.58, 32.75], [1.38, 4.34, 31.87], [4.1, 4.33, 31.3], [2.45, 3.58, 30.4], [2.6, 5.44, 29.63], [3.47, 2.86, 28.89], [5.26, 3.5, 27.96], [1.39, 4.47, 27.3], [2.1, 1.9, 45.25], [0.69, 0.97, 44.32], [0.73, 2.87, 43.48], [1.69, 0.27, 42.82], [3.36, 1.01, 41.96], [5.02, 1.77, 41.1], [2.29, 1.77, 40.52], [0.64, 1.01, 39.65], [0.82, 2.81, 38.77], [1.73, 0.25, 38.23], [3.36, 1.01, 37.35], [5.0, 1.78, 36.47], [2.27, 1.78, 35.93], [0.64, 1.01, 35.05], [0.82, 2.81, 34.17], [1.73, 0.25, 33.63], [3.36, 1.01, 32.75], [5.01, 1.77, 31.88], [2.29, 1.78, 31.29], [0.62, 1.04, 30.42], [0.77, 2.86, 29.57], [1.69, 0.29, 28.97], [3.42, 1.01, 28.12], [5.02, 1.66, 27.33]], "largest_force_eV_per_A": 0.077}, "notes_on_the_results": {"warnings": ["Cu₃NbS₄'s bare levels, and so the dipole, are those of its partly filled plane, and may be far from a real surface's. So may the line-up, where the crystals hardly bond.", "Alone, the slab of Cu₃NbS₄ has rearranged, moving an atom of Cu by 4.0 Å. Its bare levels are that slab's, and the work is measured against it.", "The comparison with measurements had each search's own bare slabs and joined cell, so it doesn't test a work that is found this way."]}, "run_times": ["structure search with the learned potential PET-MAD and D3 (112 atoms): 158 s on 16 vCPUs (Intel Xeon).", "r²SCAN+rVV10 potentials and edges of a bulk crystal in our DFT code, 2 runs (6 to 8 atoms): 3 to 8 s each on 16 vCPUs (AMD EPYC, Intel Xeon).", "HSE06 band edges of a bulk crystal in our DFT code, 2 runs (6 to 8 atoms): 5 to 28 s each on 16 vCPUs (AMD EPYC, Intel Xeon).", "r²SCAN+rVV10 relaxation of a slab in our DFT code, 3 runs (40 to 112 atoms): 33 to 200 s each on 16 vCPUs (AMD EPYC).", "r²SCAN+rVV10 single point of a slab in our DFT code, 3 runs (40 to 112 atoms): 26 to 115 s each on 16 vCPUs (AMD EPYC).", "r²SCAN+rVV10 single point of the table's slab in our DFT code (40 atoms): 36 s on 16 vCPUs (AMD EPYC).", "r²SCAN+rVV10 single point of a slab in our DFT code, 2 runs (112 atoms): 159 to 262 s each on 16 vCPUs (Intel Xeon).", "r²SCAN+rVV10 single point of a slab in our DFT code, 2 runs (40 to 72 atoms): 34 to 49 s each on 8 vCPUs (AMD EPYC).", "potentials and band edges of a bulk crystal in our DFT code, in r²SCAN+rVV10, 2 runs (6 to 8 atoms): 4 to 5 s each on 16 vCPUs (AMD EPYC, Intel Xeon).", "search of a film's placings with the learned potential PET-MAD and D3 (112 atoms): 77 s on 16 vCPUs (AMD EPYC).", "r²SCAN+rVV10 relaxation of a slab in our DFT code (112 atoms): 279 s on 16 vCPUs (Intel Xeon).", "HSE06 band edges of Cu₃NbS₄, at listed points and over the zone, in our DFT code (8 atoms): 17 s on 16 vCPUs (AMD EPYC).", "HSE06 band edges of MgF₂, at listed points and over the zone, in our DFT code (6 atoms): 9 s on 16 vCPUs (AMD EPYC)."]}